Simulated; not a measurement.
{"material": "amorphous Ta₄₄Al₂₆Si₂₀Ti₁₀ oxide", "family": "silicate, aluminate and oxynitride glasses", "design": {"Al": 26, "Mg": 0, "Sr": 0, "La": 0, "Y": 0, "Sc": 0, "Ta": 44, "Ti": 10, "nitrogen": 0}, "nominal_atomic_percent": {"Ta": 14.24, "Al": 8.41, "Si": 6.47, "Ti": 3.24, "O": 67.64}, "method": "One small cell of this glass, which a learned potential quenched from the melt. r²SCAN in the DFT code relaxed the atoms without spin, in a cell whose volume the potential had set, and HSE06 was run on the result. A gap lies between a cell's highest filled and lowest empty levels at Γ, so tail and defect states count. The formation energy is from the elements' crystals and O₂ and N₂ molecules, with no correction. The quench is many orders of magnitude faster than any real melt's, and the glass has no hydrogen or pores, so a deposited film may be denser or lighter. This composition may crystallise or unmix when it is really melted.", "check_against_measurements": "None of these values has been checked against measurements.", "atoms_in_the_cell": {"Al": 7, "O": 54, "Si": 5, "Ta": 11, "Ti": 3}, "shows_crystalline_order": false, "formation_energy_ev_per_atom": -2.991, "r2scan_gap_ev": 3.151, "hse06_gap_ev": 4.451, "relaxation": {"converged": true, "steps": 13, "energy_change_ev": -0.325, "largest_force_left_ev_per_angstrom": 0.024}, "structure_from_the_learned_potential": {"cubic_cell_side_angstrom": 10.59, "positions_angstrom": {"Al": [[0.061, 5.015, 3.935], [8.673, 1.324, 10.051], [3.439, 4.708, 7.227], [5.899, 0.134, 0.463], [8.027, 1.369, 2.415], [1.359, 0.5, 10.214], [8.478, 9.032, 3.165]], "O": [[9.616, 4.426, 7.726], [6.598, 0.704, 5.444], [6.684, 9.159, 0.077], [6.352, 7.564, 8.417], [4.06, 3.561, 8.461], [10.279, 0.826, 10.025], [5.306, 7.598, 5.83], [9.745, 1.413, 2.613], [8.415, 7.823, 1.892], [10.24, 8.661, 6.087], [7.936, 9.368, 7.06], [1.697, 4.932, 3.043], [8.331, 2.939, 9.457], [7.914, 0.177, 8.916], [0.658, 6.738, 0.839], [5.135, 0.396, 2.014], [5.294, 5.936, 10.139], [1.567, 10.283, 4.463], [2.829, 4.904, 0.36], [10.212, 9.363, 3.297], [2.241, 10.098, 9.102], [3.95, 8.152, 9.439], [8.703, 5.377, 10.207], [9.122, 4.358, 4.817], [0.23, 6.653, 4.524], [6.683, 5.248, 2.052], [1.844, 4.637, 7.936], [3.557, 4.284, 5.56], [7.473, 1.1, 0.748], [2.247, 2.04, 10.087], [4.187, 9.592, 7.281], [6.386, 1.952, 7.83], [4.465, 9.664, 4.626], [0.241, 3.942, 10.004], [1.536, 10.564, 1.31], [5.604, 3.392, 0.099], [9.08, 7.902, 9.897], [4.378, 6.154, 7.653], [4.122, 3.944, 2.6], [1.797, 2.082, 3.246], [7.997, 8.26, 4.614], [4.803, 0.1, 9.677], [4.298, 1.929, 4.311], [8.209, 6.844, 6.707], [6.651, 5.244, 4.873], [0.893, 3.761, 5.127], [1.993, 7.844, 2.983], [2.621, 8.084, 5.698], [4.101, 6.54, 1.849], [6.519, 4.728, 7.711], [9.421, 5.248, 2.491], [7.324, 2.778, 3.189], [7.42, 10.469, 3.15], [9.082, 1.866, 6.466]], "Si": [[4.107, 8.707, 5.908], [9.366, 4.177, 9.317], [8.684, 8.268, 6.043], [4.91, 6.964, 8.987], [3.772, 9.717, 8.89]], "Ta": [[5.404, 0.472, 3.87], [6.439, 6.184, 6.469], [2.11, 3.792, 9.618], [3.001, 3.358, 3.997], [5.074, 4.899, 1.19], [0.781, 0.478, 2.901], [7.677, 8.801, 9.186], [1.01, 8.375, 4.663], [2.248, 6.36, 1.908], [9.365, 6.553, 0.963], [7.611, 0.832, 6.972]], "Ti": [[7.674, 4.509, 3.457], [5.887, 3.407, 8.844], [10.001, 3.525, 6.182]]}}, "structure_relaxed_by_dft": {"cubic_cell_side_angstrom": 10.59, "positions_angstrom": {"Al": [[0.045, 5.046, 3.999], [8.727, 1.277, 10.048], [3.389, 4.689, 7.211], [5.951, 0.084, 0.456], [8.076, 1.409, 2.389], [1.421, 0.534, 10.248], [8.516, 9.057, 3.129]], "O": [[9.607, 4.455, 7.766], [6.626, 0.624, 5.436], [6.776, 9.128, 0.073], [6.338, 7.519, 8.389], [4.067, 3.576, 8.447], [10.33, 0.804, 10.114], [5.305, 7.604, 5.816], [9.789, 1.424, 2.586], [8.496, 7.835, 1.866], [10.19, 8.704, 6.053], [7.872, 9.338, 7.031], [1.75, 4.952, 3.132], [8.376, 2.879, 9.444], [7.998, 0.134, 8.89], [0.623, 6.668, 0.878], [5.154, 0.285, 2.011], [5.263, 5.971, 10.135], [1.637, 10.275, 4.443], [2.85, 4.933, 0.405], [10.243, 9.413, 3.31], [2.277, 10.127, 9.116], [3.936, 8.149, 9.415], [8.611, 5.34, 10.224], [9.0, 4.489, 4.842], [0.218, 6.688, 4.532], [6.712, 5.317, 2.015], [1.846, 4.644, 7.99], [3.506, 4.236, 5.542], [7.49, 1.099, 0.732], [2.25, 2.093, 10.048], [4.208, 9.592, 7.271], [6.334, 1.912, 7.832], [4.47, 9.622, 4.582], [0.19, 3.977, 10.08], [1.632, 0.022, 1.36], [5.622, 3.437, 0.064], [9.072, 7.843, 9.843], [4.365, 6.14, 7.616], [4.22, 3.909, 2.567], [1.809, 2.142, 3.328], [7.978, 8.292, 4.56], [4.867, 0.062, 9.664], [4.391, 1.88, 4.259], [8.161, 6.832, 6.63], [6.519, 5.222, 4.86], [0.716, 3.801, 5.246], [1.966, 7.846, 3.0], [2.607, 8.095, 5.722], [4.103, 6.517, 1.91], [6.528, 4.71, 7.707], [9.413, 5.22, 2.511], [7.357, 2.831, 3.156], [7.459, 10.511, 3.124], [9.027, 1.86, 6.47]], "Si": [[4.102, 8.705, 5.908], [9.327, 4.17, 9.34], [8.633, 8.275, 5.998], [4.887, 6.96, 8.948], [3.792, 9.719, 8.883]], "Ta": [[5.464, 0.392, 3.849], [6.393, 6.165, 6.464], [2.035, 3.857, 9.691], [3.126, 3.316, 3.944], [5.098, 4.949, 1.159], [0.821, 0.495, 2.919], [7.69, 8.755, 9.138], [0.988, 8.418, 4.694], [2.253, 6.367, 1.974], [9.366, 6.501, 0.961], [7.577, 0.822, 6.999]], "Ti": [[7.634, 4.555, 3.467], [5.824, 3.4, 8.815], [9.815, 3.575, 6.187]]}}, "run_times": ["a learned potential's quench at 7 K/ps in LAMMPS, 4 melts to a run, 4 runs (398 to 399 atoms): 3,572 to 4,182 s each on 4 vCPUs (AMD EPYC).", "a learned potential's quench of 6 small cells in LAMMPS (80 atoms): 170 s on 4 vCPUs (AMD EPYC).", "r²SCAN relaxation, 6 runs (78 to 81 atoms): 54 to 126 s each on 16 vCPUs (Intel Xeon).", "r²SCAN single point, 6 runs (78 to 81 atoms): 8 to 20 s each on 16 vCPUs (AMD EPYC, Intel Xeon).", "HSE06 single point, 6 runs (78 to 81 atoms): 25 to 41 s each on 16 vCPUs (Intel Xeon)."]}